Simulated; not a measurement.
{"series": "Guests on sites of N at the extrinsic stacking fault on (0 0 0 1) in wurtzite GaN", "what_changes": "the guest", "about": "These values are gathered from the members' own records, and the series may have further members that aren't given here. A pair of members is compared in the methods that have both. The methods disagree on it if two put it in opposite orders, each by more than any stated margin, and it's otherwise too close to tell if one is within that margin. Signs are counted likewise. A percentage is null where the mean size is within the margin. Agreement between methods doesn't show that they're right.", "quantities": [{"quantity": "the segregation energy on the site nearest the fault's middle, in eV", "methods_and_checks": [{"for": ["a vacancy of N, at a charge of +1", "O on a site of N, at a charge of +1", "S on a site of N, at a charge of +1", "Se on a site of N, at a charge of +1", "Te on a site of N, at a charge of +1"], "about": "Each energy is against a site far from the fault, and is negative where the fault binds the guest. The fault is polar: in r²SCAN an electron's potential energy steps by −0.287 eV across it, as the height rises towards the cation face. So a positive guest lies 0.287 eV higher anywhere above the fault, until free carriers screen the step. Its energies are shifted to count from the crystal on the other side, with the repeated cell's own field taken out. Every method takes r²SCAN's step, so they agree more than they otherwise would. r²SCAN relaxed a member in the DFT code, with plane waves and PAW, and any other functional is a single point on that structure, scaled to its own volume but for HSE06 and TASK. No segregation energy has been checked against a measurement."}, {"for": ["Si on a site of N, at a charge of −1", "Ge on a site of N, at a charge of −1", "Sn on a site of N, at a charge of −1"], "about": "Each energy is against a site far from the fault, and is negative where the fault binds the guest. The fault is polar: in r²SCAN an electron's potential energy steps by −0.287 eV across it, as the height rises towards the cation face. So a negative guest lies 0.287 eV higher anywhere below the fault, until free carriers screen the step. Its energies are shifted to count from the crystal on the other side, with the repeated cell's own field taken out. Every method takes r²SCAN's step, so they agree more than they otherwise would. r²SCAN relaxed a member in the DFT code, with plane waves and PAW, and any other functional is a single point on that structure, scaled to its own volume but for HSE06 and TASK. No segregation energy has been checked against a measurement."}, {"for": ["P on a site of N, neutral", "As on a site of N, neutral", "Sb on a site of N, neutral", "Bi on a site of N, neutral"], "about": "Each energy is against a site far from the fault, and is negative where the fault binds the guest. r²SCAN relaxed a member in the DFT code, with plane waves and PAW, and any other functional is a single point on that structure, scaled to its own volume but for HSE06 and TASK. No segregation energy has been checked against a measurement."}], "members": [{"member": "a vacancy of N, at a charge of +1", "r2SCAN": 0.137, "HSE06": 0.138, "PBEsol": 0.137}, {"member": "O on a site of N, at a charge of +1", "r2SCAN": 0.181, "HSE06": 0.181, "PBEsol": 0.178}, {"member": "Si on a site of N, at a charge of −1", "r2SCAN": -0.032, "HSE06": -0.054, "PBEsol": -0.004}, {"member": "P on a site of N, neutral", "r2SCAN": -0.086, "HSE06": -0.101, "PBEsol": -0.066}, {"member": "S on a site of N, at a charge of +1", "r2SCAN": 0.134, "HSE06": 0.124, "PBEsol": 0.146}, {"member": "Ge on a site of N, at a charge of −1", "r2SCAN": -0.018, "HSE06": -0.043, "PBEsol": 0.007}, {"member": "As on a site of N, neutral", "r2SCAN": -0.091, "HSE06": -0.109, "PBEsol": -0.07}, {"member": "Se on a site of N, at a charge of +1", "r2SCAN": 0.129, "HSE06": 0.117, "PBEsol": 0.145}, {"member": "Sn on a site of N, at a charge of −1", "r2SCAN": -0.039, "HSE06": -0.07, "PBEsol": -0.007}, {"member": "Sb on a site of N, neutral", "r2SCAN": -0.109, "HSE06": -0.133, "PBEsol": -0.08}, {"member": "Te on a site of N, at a charge of +1", "r2SCAN": 0.133, "HSE06": 0.118, "PBEsol": 0.155}, {"member": "Bi on a site of N, neutral", "r2SCAN": -0.088, "HSE06": -0.113, "PBEsol": -0.06}], "agreement": {"margin": 0.01, "all methods": {"on_each_member's_sign": {"agree": 9, "disagree": 0, "too_close_to_tell": 3}, "on_each_pair's_order": {"agree": 55, "disagree": 1, "too_close_to_tell": 10}}, "HSE06 against r2SCAN": {"on_each_member's_sign": {"agree": 12, "disagree": 0}, "on_each_pair's_order": {"agree": 56, "disagree": 0, "too_close_to_tell": 10}, "mean_difference": -0.0163, "mean_absolute_difference_as_percent_of_the_mean_size": 16.8, "mean_absolute_difference_in_changes_between_members_as_percent_of_their_mean_size": 9.1}, "PBEsol against r2SCAN": {"on_each_member's_sign": {"agree": 9, "disagree": 0, "too_close_to_tell": 3}, "on_each_pair's_order": {"agree": 55, "disagree": 0, "too_close_to_tell": 11}, "mean_difference": 0.0192, "mean_absolute_difference_as_percent_of_the_mean_size": 20.1, "mean_absolute_difference_in_changes_between_members_as_percent_of_their_mean_size": 9.9}}}, {"quantity": "the segregation energy on the next site, 1.6 Å from the fault's middle, in eV", "methods_and_checks": [{"for": ["a vacancy of N, at a charge of +1", "O on a site of N, at a charge of +1", "S on a site of N, at a charge of +1", "Se on a site of N, at a charge of +1", "Te on a site of N, at a charge of +1"], "about": "Each energy is against a site far from the fault, and is negative where the fault binds the guest. The fault is polar: in r²SCAN an electron's potential energy steps by −0.287 eV across it, as the height rises towards the cation face. So a positive guest lies 0.287 eV higher anywhere above the fault, until free carriers screen the step. Its energies are shifted to count from the crystal on the other side, with the repeated cell's own field taken out. Every method takes r²SCAN's step, so they agree more than they otherwise would. r²SCAN relaxed a member in the DFT code, with plane waves and PAW, and any other functional is a single point on that structure, scaled to its own volume but for HSE06 and TASK. No segregation energy has been checked against a measurement."}, {"for": ["Si on a site of N, at a charge of −1", "Ge on a site of N, at a charge of −1", "Sn on a site of N, at a charge of −1"], "about": "Each energy is against a site far from the fault, and is negative where the fault binds the guest. The fault is polar: in r²SCAN an electron's potential energy steps by −0.287 eV across it, as the height rises towards the cation face. So a negative guest lies 0.287 eV higher anywhere below the fault, until free carriers screen the step. Its energies are shifted to count from the crystal on the other side, with the repeated cell's own field taken out. Every method takes r²SCAN's step, so they agree more than they otherwise would. r²SCAN relaxed a member in the DFT code, with plane waves and PAW, and any other functional is a single point on that structure, scaled to its own volume but for HSE06 and TASK. No segregation energy has been checked against a measurement."}, {"for": ["P on a site of N, neutral", "As on a site of N, neutral", "Sb on a site of N, neutral", "Bi on a site of N, neutral"], "about": "Each energy is against a site far from the fault, and is negative where the fault binds the guest. r²SCAN relaxed a member in the DFT code, with plane waves and PAW, and any other functional is a single point on that structure, scaled to its own volume but for HSE06 and TASK. No segregation energy has been checked against a measurement."}], "members": [{"member": "a vacancy of N, at a charge of +1", "r2SCAN": 0.05, "HSE06": 0.042, "PBEsol": 0.057}, {"member": "O on a site of N, at a charge of +1", "r2SCAN": 0.086, "HSE06": 0.076, "PBEsol": 0.089}, {"member": "Si on a site of N, at a charge of −1", "r2SCAN": 0.059, "HSE06": 0.045, "PBEsol": 0.081}, {"member": "P on a site of N, neutral", "r2SCAN": -0.094, "HSE06": -0.11, "PBEsol": -0.074}, {"member": "S on a site of N, at a charge of +1", "r2SCAN": 0.016, "HSE06": -0.005, "PBEsol": 0.035}, {"member": "Ge on a site of N, at a charge of −1", "r2SCAN": 0.073, "HSE06": 0.056, "PBEsol": 0.091}, {"member": "As on a site of N, neutral", "r2SCAN": -0.104, "HSE06": -0.124, "PBEsol": -0.082}, {"member": "Se on a site of N, at a charge of +1", "r2SCAN": -0.001, "HSE06": -0.026, "PBEsol": 0.021}, {"member": "Sn on a site of N, at a charge of −1", "r2SCAN": 0.039, "HSE06": 0.016, "PBEsol": 0.065}, {"member": "Sb on a site of N, neutral", "r2SCAN": -0.139, "HSE06": -0.166, "PBEsol": -0.109}, {"member": "Te on a site of N, at a charge of +1", "r2SCAN": -0.031, "HSE06": -0.061, "PBEsol": 0.0}, {"member": "Bi on a site of N, neutral", "r2SCAN": -0.13, "HSE06": -0.159, "PBEsol": -0.101}], "agreement": {"margin": 0.01, "all methods": {"on_each_member's_sign": {"agree": 9, "disagree": 1, "too_close_to_tell": 2}, "on_each_pair's_order": {"agree": 59, "disagree": 0, "too_close_to_tell": 7}}, "HSE06 against r2SCAN": {"on_each_member's_sign": {"agree": 10, "disagree": 0, "too_close_to_tell": 2}, "on_each_pair's_order": {"agree": 63, "disagree": 0, "too_close_to_tell": 3}, "mean_difference": -0.02, "mean_absolute_difference_as_percent_of_the_mean_size": 29.2, "mean_absolute_difference_in_changes_between_members_as_percent_of_their_mean_size": 8.9}, "PBEsol against r2SCAN": {"on_each_member's_sign": {"agree": 10, "disagree": 0, "too_close_to_tell": 2}, "on_each_pair's_order": {"agree": 59, "disagree": 0, "too_close_to_tell": 7}, "mean_difference": 0.0208, "mean_absolute_difference_as_percent_of_the_mean_size": 30.3, "mean_absolute_difference_in_changes_between_members_as_percent_of_their_mean_size": 9.9}}}]}